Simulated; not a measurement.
{"property": "nucleation of a metal on a surface: a small cluster, flat against heaped", "metal": "Ti", "atoms": 5, "substrate": "β-Si₃N₄(10-10) with 4.5 NH₂ and 4.5 NH per nm²", "series": ["Ti clusters on β-Si₃N₄(10-10) with 4.5 NH₂ and 4.5 NH per nm², by the number of atoms", "Clusters of 5 atoms on β-Si₃N₄(10-10) with 4.5 NH₂ and 4.5 NH per nm², by the metal", "Clusters of 5 Ti atoms, by the substrate"], "slab": "The slab was cut from the bulk crystal, with six planes of Si. Its lowest layers are held at the bulk's places, and their cut bonds are capped with H. Its top was annealed with the learned potential PET-MAD-S 1.6, and r²SCAN+rVV10 then chose among several forms. Its cell has 120 atoms.", "method": "Plane-wave PAW DFT, with a dipole correction, a 2×2 k-mesh and 0.03 eV of Gaussian smearing, from which the energies are extrapolated to none. r²SCAN+rVV10 (cutoff 510 eV) chose the structures. PBEsol (510 eV) and rev-vdW-DF2 (510 eV) relaxed those again wherever they give a value, with no wider search. All are on r²SCAN+rVV10's lattice. In the DFT code each final energy had a search for lower electronic states with collinear spins, which doesn't try every magnetic order. There is no spin–orbit, zero-point or thermal term, and no vibrations were calculated. The free atom is in each method's lowest state, which needn't be the real atom's.", "search": "The learned potentials PET-MAD-S v1.6.0 and PET-OMat-S v1.0.0 (with D3) and a third one relaxed 530 random, grown and altered starts, and any that split or came within 4.3 Å of its periodic image was dropped. r²SCAN+rVV10 at 450 eV on a 1×1 k-mesh shifted off Γ began to relax 22 of their low structures, and went on with 12, of which 7 had the full settings. A potential also chose some of the relaxations' steps, but every structure here ends on DFT's own forces (at most 0.06 eV/Å, or 0.08 in the other relaxed methods).", "definitions": "A cluster is heaped if an atom sits on top of others, or stands over 1.2 Å above one and clearly further from the slab, so an upright one counts. Any other is called flat, and can be tilted, puckered or even three-dimensional. Either may be a saddle. One under which a bond of the slab has parted counts apart, as reacted. Reactions, alloying and defects weren't searched for. But for their difference, the energies are of the lower of flat and heaped, and a positive binding is a gain.", "known_errors": "This method missed our own marks against measurements. In r²SCAN+rVV10, dimers' binding on metals had a median error of 47% (0.09 eV; always guessing the measured median gives 34%), too strong in 6 of 14, with the right sign in 10 of 11 changes over 0.1 eV. Lone atoms' binding, nearly all on metals, had a median error of 26% (0.53 eV; always guessing the measured median gives 15%), too strong in 21 of 26, with the right sign in 48 of 62 changes over 0.1 eV. Whether the flat cluster of six is the lower gave the observed wetting in 50 of 59 pairs, and wrongly said 'wets' in 9 and 'does not wet' in 0, while guessing that metals alone are wetted gets 50. No nitride, silica or passivated face was among these. A search of twice the effort from another seed, on 25 random pairs of this sort, ended over 0.1 eV lower for 8 of 129 structures and as much higher for 1 (by at most 1.2 eV, or 11% of that one's binding against free atoms). It found 6 forms that the first hadn't, and missed 3. With a denser mesh (and a metal one layer thicker) or a wider sheet, the binding per atom of 12 clusters of four against free atoms moved by at most 0.09 eV (2%). Heaped less flat moved by at most 0.11 eV (10% of its mean size), but for one case whose new search missed the lowest heap, by 2.0 eV.", "doubts": ["Some of these results are doubtful; see the notes after them."], "note": "Its flat form's atoms differ in height by 1.4 Å, so that form isn't a level layer.", "energies_eV": {"binding per atom, against lone adatoms": {"r²SCAN+rVV10": 1.4, "PBEsol": 2.01, "rev-vdW-DF2": 1.83}, "binding of the last atom, against a lone adatom": {"r²SCAN+rVV10": 1.65, "PBEsol": 2.51, "rev-vdW-DF2": 2.34}, "energy per atom over the bulk metal": {"r²SCAN+rVV10": 2.0, "PBEsol": 1.98, "rev-vdW-DF2": 1.9}, "binding per atom, against free atoms": {"r²SCAN+rVV10": 2.87, "PBEsol": 3.84, "rev-vdW-DF2": 3.49}, "binding against two clusters, of 3 and 2 atoms": {"r²SCAN+rVV10": 2.67, "PBEsol": 2.46, "rev-vdW-DF2": 2.93}}, "agreement_on_the_sign": {"binding per atom, against lone adatoms": "all 3 methods agree"}, "changes_of_form": ["In PBEsol the flat cluster reacted with the surface.", "In rev-vdW-DF2 the flat cluster reacted with the surface."], "reacted_over_the_lowest_intact_in_r²SCAN+rVV10_eV": -4.42, "structures_in_r²SCAN+rVV10": {"surface_cell_ang": [[11.56, 0.0], [-1.57, 11.45]], "flat": {"shape": "three-dimensional", "raised_atoms": 0, "distances_between_neighbours_ang": [2.39, 2.45, 2.48, 2.51, 2.52, 2.61, 3.02, 3.19], "each_atom's_nearest_in_the_slab_ang": ["N 2.31", "N 2.18, H 2.31, H 2.39", "H 2.01, N 2.25", "N 2.33, H 2.63", "N 2.36"], "heights_over_the_clean_slab's_highest_atom_but_H_ang": [1.0, -0.12, 0.0, 1.19, 1.3], "largest_move_of_a_slab_atom_but_H_ang": 0.37, "bader_charge_e": 0.7, "atoms'_Hirshfeld_moments_muB": [-0.3, 1.3, -0.8, 1.7, 1.9], "moment_of_the_cell_muB": 4.0, "highest_filled_and_lowest_empty_level_on_the_mesh_from_the_vacuum_eV": [-2.99, -2.4], "binding_within_the_cluster_lifted_off_and_frozen_eV": 8.86, "binding_of_that_frozen_cluster_to_the_slab_eV": 3.65, "distance_to_its_periodic_image_ang": 7.6, "atoms_from_its_middle_ang": ["Ti 0.51 1.30 0.33", "Ti 0.42 -1.06 -0.80", "Ti -1.74 1.04 -0.68", "Ti 2.38 -0.17 0.52", "Ti -1.57 -1.10 0.63"], "nearest_slab_atoms_ang": ["H -0.87 0.26 -2.31", "N 0.70 -1.03 -2.96", "N -1.51 0.89 -2.91", "N 1.87 2.92 -0.61", "H 1.47 -1.72 -2.75", "N 4.12 0.89 -0.61", "N -2.88 -2.67 -0.55", "H 4.83 0.18 -0.36", "H 1.39 3.77 -0.32", "H 2.72 2.81 -0.08", "H -2.49 -3.57 -0.24", "H -3.83 -2.58 -0.22", "H 4.45 1.72 -0.11", "H -3.86 2.75 -1.93", "H -0.77 4.01 -0.26", "H -4.67 -0.60 0.00", "H -0.46 -4.11 -0.07", "N -1.22 -3.05 -2.82", "Si 1.67 0.28 -3.58", "Si -0.53 2.17 -3.57", "H 2.86 -3.06 -1.96", "Si -0.35 -2.05 -3.94"]}, "heaped": {"shape": "three-dimensional", "raised_atoms": 2, "distances_between_neighbours_ang": [2.46, 2.5, 2.58, 2.61, 2.62, 2.64, 2.67, 2.71, 2.86], "each_atom's_nearest_in_the_slab_ang": ["N 2.13, N 2.28, H 2.43", "H 4.02", "N 2.21", "N 2.22, N 2.45", "H 3.64"], "heights_over_the_clean_slab's_highest_atom_but_H_ang": [1.0, 3.34, 1.09, -0.59, 1.94], "largest_move_of_a_slab_atom_but_H_ang": 1.49, "atoms'_Hirshfeld_moments_muB": [0.9, 1.7, 1.0, -1.3, -0.2], "moment_of_the_cell_muB": 2.0, "highest_filled_and_lowest_empty_level_on_the_mesh_from_the_vacuum_eV": [-3.21, -2.46], "binding_within_the_cluster_lifted_off_and_frozen_eV": 10.04, "binding_of_that_frozen_cluster_to_the_slab_eV": 4.33, "distance_to_its_periodic_image_ang": 9.1, "atoms_from_its_middle_ang": ["Ti 1.59 0.27 -0.35", "Ti 0.00 0.74 1.98", "Ti -0.91 1.11 -0.27", "Ti -0.32 -0.81 -1.95", "Ti -0.37 -1.30 0.58"], "nearest_slab_atoms_ang": ["N 2.33 2.07 -1.21", "N -0.96 3.06 -1.29", "N 0.30 0.10 -3.87", "N 3.37 -0.81 -1.29", "H 2.87 -1.68 -1.05", "N -0.12 -2.65 -3.55", "Si 1.39 1.25 -2.72", "N -2.32 -0.78 -3.58", "H -2.79 -0.52 -2.71", "H -0.21 3.59 -0.84", "H 1.92 2.90 -0.80", "H -1.83 3.56 -1.04", "Si 0.91 -1.44 -4.31", "H 0.46 -3.26 -2.97", "H 3.31 2.24 -1.38", "Si -1.33 0.47 -4.28", "H 4.26 -0.81 -0.80"]}, "reacted": {"shape": "three-dimensional", "distances_between_neighbours_ang": [2.53, 2.59, 2.62, 2.64, 2.66, 2.69, 2.75, 2.79], "each_atom's_nearest_in_the_slab_ang": ["H 1.89, H 1.93", "H 1.95, N 2.16, N 2.40", "H 1.97, H 2.05, N 2.20, N 2.35", "H 1.93, N 2.18, N 2.26", "H 1.94, N 2.11, N 2.29"], "heights_over_the_clean_slab's_highest_atom_but_H_ang": [1.82, -0.48, -0.5, 0.76, 0.83], "slab_bonds_parted": {"H–N": 2}, "largest_move_of_a_slab_atom_but_H_ang": 0.29, "atoms'_Hirshfeld_moments_muB": [1.8, 1.7, 0.9, -0.6, -2.0], "moment_of_the_cell_muB": 2.0, "highest_filled_and_lowest_empty_level_on_the_mesh_from_the_vacuum_eV": [-2.85, -2.28], "distance_to_its_periodic_image_ang": 7.4, "atoms_from_its_middle_ang": ["Ti -1.23 -0.43 1.34", "Ti -1.84 0.58 -0.97", "Ti 0.12 -1.02 -0.99", "Ti 0.45 1.28 0.28", "Ti 2.50 -0.42 0.34"], "nearest_slab_atoms_ang": ["H -1.71 -1.24 -0.29", "H 0.65 -0.53 0.93", "N 2.47 1.53 -0.48", "N -1.04 -0.36 -2.73", "N 0.38 3.42 -0.43", "N 4.65 -0.32 -0.43", "N 1.13 -2.25 -2.71", "N -3.23 1.56 -2.67", "H 1.64 -2.78 -1.99", "H 3.03 2.21 0.05", "H 1.16 3.90 0.02", "H 5.07 0.50 0.02", "H -3.91 2.04 -2.08", "H -0.48 3.90 -0.12", "H 5.26 -1.11 -0.14", "N 1.64 0.52 -2.94", "N -0.58 2.44 -2.89", "Si -0.02 0.84 -3.36", "Si 2.20 -1.05 -3.38", "Si 2.65 1.70 -2.15", "Si -2.20 2.79 -3.38", "H -4.07 -1.66 0.07", "Si -1.95 -1.40 -3.71", "Si 0.48 3.61 -2.18"]}}, "lone_adatom": {"binding_against_the_free_atom_eV": {"r²SCAN+rVV10": 1.47, "PBEsol": 1.83, "rev-vdW-DF2": 1.65}, "in_r²SCAN+rVV10": {"each_atom's_nearest_in_the_slab_ang": ["N 2.26, N 2.40, N 2.47, H 2.54, H 2.55"], "heights_over_the_clean_slab's_highest_atom_but_H_ang": [-0.46], "largest_move_of_a_slab_atom_but_H_ang": 0.8, "bader_charge_e": 0.37, "atoms'_Hirshfeld_moments_muB": [3.0], "moment_of_the_cell_muB": 4.0, "highest_filled_and_lowest_empty_level_on_the_mesh_from_the_vacuum_eV": [-2.23, -1.64]}}, "free_atom's_unpaired_electrons": {"r²SCAN+rVV10": 4.0, "PBEsol": 4.0, "rev-vdW-DF2": 3.5, "HSE06+D3(BJ)": 2.0}, "bulk_metal_cohesive_energy_eV": {"r²SCAN+rVV10": 4.88, "PBEsol": 5.82, "rev-vdW-DF2": 5.38}, "clean_slab_in_r²SCAN+rVV10": {"band_edges_from_the_vacuum_on_a_2x2_mesh_through_Gamma_eV": [-4.8, -0.71]}, "other_runs": "Those of the lone adatom, the clean slab and the other references are in this pair's record of two atoms, and each smaller cluster's in its own.", "notes_on_the_results": {"doubts": ["Under the lone adatom, a slab atom over 4.5 Å away moved by 0.8 Å, so its energy may include a change of the surface itself.", "Under the flat cluster of 4, a slab atom over 4.5 Å away moved by 1.4 Å, so its energy may include a change of the surface itself.", "Under the flat cluster, a slab atom over 4.5 Å away moved by 1.2 Å, so its energy may include a change of the surface itself.", "With 5 Ti, a flat structure that was about 0.7 eV lower on the rough settings didn't keep that form as it was relaxed further. So the flat one that is left lies high, and the energies that would rest on it are left out.", "With 2, 3, 4 and 5 Ti a reacted structure lies lower in r²SCAN+rVV10, so the intact ones that the energies use are only metastable."]}, "run_times": ["relaxations with a learned potential, and not DFT, 5 runs (125 atoms): 1 to 50 s each on one shared H100.", "search for a cluster's structures on the learned potential PET-MAD-S v1.6.0 (125 atoms): 2,006 s on 8 vCPUs (AMD EPYC).", "search for a cluster's structures on the learned potential PET-OMat-S v1.0.0 (125 atoms): 1,167 s on 8 vCPUs (AMD EPYC).", "r²SCAN+rVV10 points of a first look at a cluster, in the DFT code, 12 runs (125 atoms): 13 to 17 s each on one H100.", "r²SCAN+rVV10 points of a first look at a cluster (first steps chosen on PET-MAD-S v1.6.0, corrected to them), in the DFT code, 5 runs (125 atoms): 24 to 31 s each on one H100.", "r²SCAN+rVV10 points of a first look at a cluster (first steps chosen on PET-OMat-S v1.0.0, corrected to them), in the DFT code, 5 runs (125 atoms): 21 to 23 s each on one H100.", "r²SCAN+rVV10 points that relax a cluster (first steps chosen on PET-OMat-S v1.0.0, corrected to them), in the DFT code, 3 runs (125 atoms): 25 to 34 s each on one H100.", "r²SCAN+rVV10 points that relax a cluster (first steps chosen on PET-MAD-S v1.6.0, corrected to them), in the DFT code, 4 runs (125 atoms): 29 to 72 s each on one H100.", "r²SCAN+rVV10 points that relax a cluster, in the DFT code, 5 runs (125 atoms): 30 to 59 s each on one H100.", "r²SCAN+rVV10 points that relax a cluster, with the search for lower states (first steps chosen on PET-MAD-S v1.6.0, corrected to them), in the DFT code, 3 runs (125 atoms): 95 to 171 s each on one H100.", "r²SCAN+rVV10 points that relax a cluster, with the search for lower states, in the DFT code, 6 runs (125 atoms): 67 to 107 s each on one H100.", "PBEsol points that relax a cluster, with the search for lower states (first steps chosen on PET-MAD-S v1.6.0, corrected to them), in the DFT code (125 atoms): 121 s on one H100.", "rev-vdW-DF2 points that relax a cluster, with the search for lower states (first steps chosen on PET-MAD-S v1.6.0, corrected to them), in the DFT code (125 atoms): 82 s on one H100.", "rev-vdW-DF2 points that relax a cluster, with the search for lower states, in the DFT code, 3 runs (125 atoms): 35 to 93 s each on one H100.", "r²SCAN+rVV10 single points of a cluster lifted off its slab, with the search for lower states, in the DFT code, 2 runs (5 atoms): 23 to 26 s each on one H100.", "PBEsol points that relax a cluster, with the search for lower states, in the DFT code (125 atoms): 73 s on one H100."]}